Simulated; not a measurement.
{"formula": "YP2", "space_group": "P2_1/c", "property": "plasma frequency and Fermi velocity", "method": {"name": "r²SCAN", "program": "The DFT code and BoltzTraP2 26.3.1", "known_error": "In our tests on 28 metals, its plasma frequencies missed the measured ones by 13% in the median and were mostly too high, most of all in the magnets Fe and FeSn, at 1.7 and 2.6 times the measured."}, "notes": ["BoltzTraP2 interpolated the bands from 689 irreducible k-points. The sums over the Fermi surface are at 300 K, without spin–orbit coupling. The plasma frequency is Drude's, unscreened. All electrons are taken to have one mean free path λ, which isn't calculated. Correlations that make electrons heavier are left out."], "caution": "Some of these results are doubtful; see the notes after them.", "structure": {"cell": {"a": 3.89, "b": 6.443, "c": 9.852, "beta": 105.53}, "sites": [["Y", "4e", 0.0804, 0.1911, 0.3559], ["P", "4e", 0.2943, 0.6215, 0.4541], ["P", "4e", 0.4651, 0.1513, 0.6624]], "relaxed_in": "r²SCAN", "starting_structure": "a guess, made by putting other elements into another crystal's structure, and relaxing or resizing it with learned potentials"}, "values": {"plasma_frequency_eV": 0.56, "rms_fermi_velocity_1e5_m_per_s": 2.81, "resistivity_times_mean_free_path_1e-16_ohm_m2": 455, "lowest_plasma_frequency_eV": 0.31, "highest_plasma_frequency_eV": 0.67, "resistivity_times_mean_free_path_along_best_axis_1e-16_ohm_m2": 333, "resistivity_times_mean_free_path_along_worst_axis_1e-16_ohm_m2": null}, "ground_state": {"method": "r²SCAN", "program": "dft", "energy_above_hull_meV_per_atom": 55, "magnetic_order": "none"}, "notes_on_the_results": {"notes": ["The plasma frequency is 0.67 eV at 32° from [101], 0.64 along b and 0.31 at 16° from [10−1], with a root mean square of 0.56. On their own k-mesh, these sums have 0.031 states per eV and atom at the Fermi level.", "The resistivity times λ is 333 × 10⁻¹⁶ Ω m² at 31° from [101], 359 along b and 1300 at 17° from [10−1], with a harmonic mean of 455. A product of over 999 isn't given as a value, since it is only rough, and the k-mesh's noise can make it far too low.", "In this method it has few carriers, whose number rests on a slight overlap of the bands, so these figures are only rough.", "The remaining notes are on the crystal's structure and ground state.", "Learned potentials relaxed some other structures of this formula and put them higher, and DFT didn't calculate them, so one may still be lower.", "The ground state's bands, in r²SCAN, touch or overlap only slightly, and that functional can close a real gap."]}, "run_times": {"this_property": ["r²SCAN single point with band energies, 5 runs (12 atoms, 192 k-points): from 9 s (bands at 93 k-points) to 15 s (bands at 320 k-points) on 16 vCPUs (AMD EPYC), summing to 59 s.", "BoltzTraP2, band interpolation and Boltzmann transport, 3 runs (12 atoms, 3 bands): from 3 s (93 irreducible k-points) to 6 s (689 irreducible k-points) on 4 vCPUs (AMD EPYC), summing to 14 s.", "Together these used 17 vCPU-minutes."]}}